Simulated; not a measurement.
{"formula": "Y15HfO24", "space_group": "C2", "property": "Bader charges", "method": {"name": "r²SCAN, with Bader's analysis of the density", "program": "our DFT code", "known_error": "In our tests on over 100 crystals, our DFT code's and VASP's mean charges of an element differed by 0.01 e in the median, and by about 0.3 e at most, in perchlorates, where our DFT code's match a calculation with all the electrons."}, "notes": ["Sites are numbered by element in the order of the structure's list, and are given only where an element's atoms differ by 0.05 e or more.", "A Bader charge is not an oxidation state: in a salt it's usually smaller, and in an alloy it also counts how the atoms share the space.", "Our own script averages the atoms' charges, and gives any maximum of the density on a bond between two like atoms of a non-metal or metalloid to those atoms.", "Electrons between the atoms, as in an electride, count as an atom's unless the density has a maximum there.", "The values leave out spin–orbit coupling.", "The remaining notes are on the crystal's structure and ground state.", "Without a U, r²SCAN can turn an insulating oxide or halide with moments into a metal.", "r²SCAN can give a metal moments that are too large, or that the real one lacks, and can choose the wrong order."], "caution": "The crystal's structure or ground state is in some doubt; see the notes after the results.", "values": {"mean_charges_e": {"Y": 2.18, "Hf": 2.67, "O": -1.48}, "charges_of_unlike_sites_e": {"Y1": 2.16, "Y2": 2.21, "Y3": 2.21, "Y4": 2.12, "Y5": 2.22, "Y6": 2.21, "Y7": 2.17, "Y8": 2.18, "Y9": 2.2}, "mean_basin_volumes_Å3": {"Y": 13.2, "Hf": 10.7, "O": 16.0}}, "structure": {"cell": {"a": 14.941, "b": 10.574, "c": 10.577, "beta": 134.9}, "sites": [["Y", "2a", 0, 0.0028, 0], ["Y", "2a", 0, 0.5, 0], ["Y", "2b", 0, 0.5612, 0.5], ["Y", "4c", -0.0055, 0.2769, 0.2407], ["Y", "4c", 0.0016, 0.7821, 0.7501], ["Y", "4c", 0.2187, 0.0311, 0.4709], ["Y", "4c", 0.221, 0.5325, 0.9678], ["Y", "4c", 0.252, 0.7785, 0.7232], ["Y", "4c", 0.2497, 0.7807, 0.2205], ["Hf", "2b", 0, 0.0635, 0.5], ["O", "4c", 0.0911, 0.9183, 0.4909], ["O", "4c", 0.1019, 0.15, 0.2154], ["O", "4c", 0.1011, 0.4086, 0.7104], ["O", "4c", 0.0999, 0.6527, 0.9899], ["O", "4c", 0.1236, 0.1286, 0.7609], ["O", "4c", 0.1305, 0.6417, 0.4778], ["O", "4c", 0.129, 0.9186, 0.979], ["O", "4c", 0.1297, 0.4194, 0.2799], ["O", "4c", 0.1314, 0.1767, 0.5167], ["O", "4c", 0.1425, 0.3838, 0.0208], ["O", "4c", 0.1363, 0.6821, 0.7555], ["O", "4c", 0.1437, 0.8784, 0.268]], "relaxed_in": "r²SCAN", "starting_structure": "a guess, made by putting other elements into another crystal's structure, and relaxing or resizing it with learned potentials"}, "ground_state": {"method": "r²SCAN", "program": "our DFT code", "energy_above_hull_meV_per_atom": 27, "magnetic_order": "ferromagnetic", "kind_of_order_is_decided_in_this_method": false}, "notes_on_the_results": {"notes": ["The remaining notes are on the crystal's structure and ground state.", "The magnetic order is undecided, since no order with opposed spins was tried."]}, "run_times": {"this_property": ["Our DFT code, r²SCAN single point with Bader charges (40 atoms, 180 k-points, spin-polarised): 5.1 min on 16 vCPUs (AMD EPYC)."]}}